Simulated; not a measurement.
{"material": "P-3m1 PtS₂(0001) on F-43m GaN(110)", "family": "junctions of semiconductors and insulators", "design": {"substrate": "GaN F-43m", "film": "PtS2", "fit": 1}, "method": "One abrupt interface between two stoichiometric slabs in vacuum, at 0 K, with the film strained to the substrate. Indices are on the axes of each space group's standard setting. Each crystal was relaxed beforehand in r²SCAN+rVV10 in VASP. The learned potential PET-MAD ranked its faces and endings, and with D3 chose the arrangement, and but for magnetic metals and some other magnets set the film's thinning and inner displacements and each slab's far face, which DFT holds as they are. r²SCAN+rVV10 in our DFT code (PAW, 480 eV, dipole correction) relaxed up to 6 Å on each side of the interface, and the same atoms of each slab alone, for up to three pairs of endings. The values are those of the pair with the highest work of separation less the cost of its two cuts, which is the potential's less what the bare slabs gain in DFT. Band edges are those of the unstrained bulk crystals in HSE06, plus any spin–orbit shift from r²SCAN in VASP, lined up by the atoms' potentials in each slab's middle, and followed to the interface along any field there.", "check_against_measurements": {"summary": "The valence offsets were compared with published measurements on 103 pairs, whatever face was measured, and the conduction offsets on 40, many of them derived from measured gaps. They were 0.91 and 0.93 eV off (root mean square). Half of the valence offsets were within 0.38 eV, but 19 missed by over 1 eV, and the worst by 3.9 eV. Sorted afterwards, those with a face that is said to be made neutral by a partly filled plane, or with a warning of a field, did no better than predicting no change, and those with a gap of over 6 eV were about 1.2 eV off. The work and the dipole are unchecked. About a fifth of the library was added after this comparison: most of its magnets, ordered alloys and semimetals, every crystal of over 24 atoms, and those with Pr, Nd or a noble gas.", "properties": {"valence offset": {"bar": "missed, with a mean error in a change of 0.92 eV, against a bar of 0.35 and 1.76 for predicting no change", "least_change_taken_as_resolved": "0.95 eV"}, "conduction offset": {"bar": "missed, with a mean error in a change of 0.70 eV, against a bar of 0.35 and 1.42 for predicting no change", "least_change_taken_as_resolved": "0.95 eV"}}}, "known_limit": "Our DFT code often warns that a k-mesh, which is shifted off Γ, lacks the crystal's symmetry. For 107 bulk crystals with that warning, the HSE06 gaps were within 0.1 eV of VASP's. Its effect on the slabs is untested.", "warnings": ["Nothing tests how far the two crystals would react in time, or whether this interface could be grown. Other faces, endings or oxygen contents can give very different values."], "substrate": {"formula": "GaN", "space_group": "F-43m", "lattice_lengths_A": [4.497, 4.497, 4.497], "face": "(110)", "cells_in_the_ending": 1, "outer_planes_before_relaxing": "GaN, GaN at 1.6 Å", "on_the_relaxed_bare_face": "each element's outermost atom lies at a depth of 0.0 Å for N and 0.2 Å for Ga", "hse06_gap_eV": 3.0, "r2scan_rvv10_gap_without_spin_orbit_coupling_eV": 2.14, "spin_orbit_coupling_included": true, "bare_ionisation_energy_eV": 6.66, "bare_electron_affinity_eV": 3.66}, "film": {"formula": "PtS2", "space_group": "P-3m1", "lattice_lengths_A": [3.556, 3.556, 5.094], "face": "(0001)", "cells_in_the_ending": 1, "outer_planes_before_relaxing": "S, Pt at 1.2 Å, S at 2.5 Å", "on_the_relaxed_bare_face": "each element's outermost atom lies at a depth of 0.0 Å for S and 1.2 Å for Pt", "note": "The lattice lengths are the unstrained crystal's, and the bare levels the strained film's.", "hse06_gap_eV": 1.2, "r2scan_rvv10_gap_without_spin_orbit_coupling_eV": 0.73, "spin_orbit_coupling_included": true, "bare_ionisation_energy_eV": 6.01, "bare_electron_affinity_eV": 4.81}, "fit": "5 cells of PtS₂(0001) on 4 of GaN(110), with [1-100] along [1-10], in 57.2 Å² and 171 atoms; the film is strained by +3.2% and +1.2% in the plane and −3.2% along its normal", "values": {"valence_offset_eV": 0.4, "conduction_offset_eV": -1.41, "work_of_separation_J_per_m2": 0.56, "shortest_distance_across_A": 2.56, "interface_dipole_eV": -0.25, "alignment": "straddling (type I), with the lower conduction edge in PtS₂ and the higher valence edge in PtS₂"}, "standard_errors": {}, "definitions": {"valence_offset_eV": "The film's valence edge less the substrate's.", "conduction_offset_eV": "The film's conduction edge less the substrate's.", "work_of_separation_J_per_m2": "The energy to part the interface into two relaxed slabs, with the film still strained.", "shortest_distance_across_A": "The shortest distance between an atom of the substrate and one of the film.", "interface_dipole_eV": "How far joining raises the film's levels against the substrate's, from where a common vacuum level puts them."}, "search": ["the learned potential PET-MAD, with D3's dispersion, relaxed 32 placings, and has a work of separation of 0.58 J/m² for this one", "GaN ends, before relaxing and in one cell of its face, in GaN, GaN at 1.6 Å", "PtS₂ ends, before relaxing and in one cell of its face, in S, Pt at 1.2 Å, S at 2.5 Å"], "other_endings": [], "bonding": "shortest distance across 2.56 Å (S–Ga, the film's atom first); contacts within 1.17 times their covalent radii and 0.7 Å of both atoms' shortest: S–Ga 1.7 per nm² at 2.56 Å", "structure": {"cell_A": [[-6.359, 0.0, 0.0], [-3.18, -8.993, 0.0], [0.0, 0.0, 56.0]], "symbols": "Ga N Ga N Ga N Ga N Ga N Ga N Ga N Ga N Ga N Ga N Ga N Ga N Ga N Ga N Ga N Ga N Ga N Ga N Ga N Ga N Ga N Ga N Ga N Ga N Ga N Ga N Ga N Ga N Ga N Ga N Ga N Ga N Ga N Ga N Ga N Ga N Ga N Ga N Ga N Ga N Ga N Ga N Ga N Ga N Ga N Ga N Ga N Ga N S Pt S S Pt S S Pt S S Pt S S Pt S S Pt S S Pt S S Pt S S Pt S S Pt S S Pt S S Pt S S Pt S S Pt S S Pt S S Pt S S Pt S S Pt S S Pt S S Pt S S Pt S S Pt S S Pt S S Pt S S Pt S", "substrate_atoms": 96, "positions_from_the_learned_potential_A": [[-4.77, -2.03, 7.22], [-3.18, -1.13, 6.99], [-6.36, -4.48, 8.55], [-4.77, -3.38, 8.59], [-4.77, -2.24, 10.2], [-6.36, -1.11, 10.17], [-6.36, -4.5, 11.77], [-4.77, -3.37, 11.77], [-4.77, -2.25, 13.36], [-6.36, -1.12, 13.36], [-3.18, -4.5, 14.95], [-4.77, -3.37, 14.95], [-4.77, -2.25, 16.54], [-3.18, -1.12, 16.54], [-6.36, -4.5, 18.13], [-4.77, -3.37, 18.13], [-4.77, -2.25, 19.71], [-6.36, -1.13, 19.71], [-6.36, -4.49, 21.27], [-4.77, -3.37, 21.28], [-4.77, -2.25, 22.92], [-6.36, -1.14, 22.89], [-6.37, -4.32, 24.25], [-4.77, -3.42, 24.41], [-1.59, -2.03, 7.22], [-6.36, -1.13, 6.99], [-3.18, -4.48, 8.55], [-1.59, -3.38, 8.59], [-1.59, -2.24, 10.2], [-3.18, -1.11, 10.17], [-3.18, -4.5, 11.77], [-1.59, -3.37, 11.77], [-1.59, -2.25, 13.36], [-3.18, -1.12, 13.36], [-6.36, -4.5, 14.95], [-1.59, -3.37, 14.95], [-1.59, -2.25, 16.54], [-6.36, -1.12, 16.54], [-3.18, -4.5, 18.13], [-1.59, -3.37, 18.13], [-1.59, -2.25, 19.72], [-3.18, -1.13, 19.71], [-3.18, -4.5, 21.31], [-1.59, -3.37, 21.29], [-1.6, -2.24, 22.92], [-3.18, -1.15, 22.88], [-3.18, -4.37, 24.39], [-1.6, -3.4, 24.44], [-4.77, -6.53, 7.22], [-3.18, -5.63, 6.99], [-6.36, -8.98, 8.55], [-4.77, -7.88, 8.59], [-4.77, -6.74, 10.2], [-6.36, -5.61, 10.17], [-3.18, 0.0, 11.77], [-4.77, -7.87, 11.77], [-4.77, -6.74, 13.36], [-6.36, -5.62, 13.36], [-0.0, 0.0, 14.95], [-4.77, -7.87, 14.95], [-4.77, -6.74, 16.54], [-3.18, -5.62, 16.54], [-3.18, 0.0, 18.13], [-4.77, -7.87, 18.13], [-4.77, -6.75, 19.72], [-6.36, -5.63, 19.7], [-6.36, -8.99, 21.3], [-4.77, -7.87, 21.29], [-4.78, -6.74, 22.92], [-6.36, -5.64, 22.86], [-6.36, -8.87, 24.36], [-4.79, -7.91, 24.44], [-7.95, -6.53, 7.22], [-6.36, -5.63, 6.99], [-3.18, -8.98, 8.55], [-7.95, -7.88, 8.59], [-7.95, -6.74, 10.2], [-3.18, -5.61, 10.17], [0.0, 0.0, 11.77], [-7.95, -7.87, 11.77], [-7.95, -6.74, 13.36], [-3.18, -5.62, 13.36], [-3.18, 0.0, 14.95], [-7.95, -7.87, 14.95], [-7.95, -6.74, 16.54], [-6.36, -5.62, 16.54], [0.0, 0.0, 18.13], [-7.95, -7.87, 18.13], [-7.95, -6.75, 19.71], [-3.18, -5.62, 19.71], [-3.18, -8.99, 21.29], [-7.95, -7.87, 21.28], [-7.95, -6.75, 22.91], [-3.18, -5.65, 22.9], [-3.18, -8.8, 24.32], [-7.93, -7.9, 24.41], [-5.35, -1.1, 49.01], [-7.46, -8.29, 47.82], [-3.21, -8.29, 46.64], [-5.3, -1.09, 44.07], [-7.41, -8.28, 42.89], [-3.16, -8.29, 41.71], [-5.3, -1.09, 39.14], [-7.41, -8.28, 37.96], [-3.16, -8.29, 36.78], [-5.3, -1.09, 34.21], [-7.41, -8.28, 33.03], [-3.16, -8.29, 31.85], [-5.24, -1.12, 29.26], [-7.36, -8.3, 28.08], [-3.1, -8.34, 26.96], [-2.17, -2.89, 49.01], [-1.1, -1.1, 47.82], [-3.21, -1.1, 46.64], [-2.12, -2.89, 44.07], [-1.05, -1.09, 42.89], [-3.16, -1.09, 41.71], [-2.12, -2.89, 39.14], [-1.05, -1.09, 37.96], [-3.16, -1.09, 36.78], [-2.12, -2.89, 34.21], [-1.05, -1.09, 33.03], [-3.16, -1.09, 31.85], [-2.08, -2.91, 29.27], [-1.0, -1.1, 28.11], [-3.1, -1.07, 26.88], [-8.53, -6.49, 49.01], [-7.46, -4.69, 47.82], [-3.21, -4.69, 46.64], [-8.48, -6.49, 44.07], [-7.41, -4.69, 42.89], [-3.16, -4.69, 41.71], [-8.48, -6.49, 39.14], [-7.41, -4.69, 37.96], [-3.16, -4.69, 36.78], [-8.48, -6.49, 34.21], [-7.41, -4.69, 33.03], [-3.16, -4.69, 31.85], [-8.43, -6.51, 29.27], [-7.35, -4.7, 28.08], [-3.11, -4.73, 26.91], [-5.35, -4.69, 49.01], [-4.28, -2.9, 47.82], [-6.39, -2.89, 46.64], [-5.3, -4.69, 44.07], [-4.23, -2.89, 42.89], [-6.34, -2.89, 41.71], [-5.3, -4.69, 39.14], [-4.23, -2.89, 37.96], [-6.34, -2.89, 36.78], [-5.3, -4.69, 34.21], [-4.23, -2.89, 33.03], [-6.34, -2.89, 31.85], [-5.26, -4.69, 29.24], [-4.19, -2.9, 28.06], [-6.29, -2.87, 26.92], [-5.35, -8.29, 49.01], [-4.28, -6.49, 47.82], [-6.39, -6.49, 46.64], [-5.3, -8.28, 44.07], [-4.23, -6.49, 42.89], [-6.34, -6.49, 41.71], [-5.3, -8.28, 39.14], [-4.23, -6.49, 37.96], [-6.34, -6.49, 36.78], [-5.3, -8.28, 34.21], [-4.23, -6.49, 33.03], [-6.34, -6.49, 31.85], [-5.26, -8.27, 29.28], [-4.19, -6.5, 28.07], [-6.28, -6.47, 26.88]], "relaxed_positions_A": [[-4.77, -2.03, 7.22], [-3.18, -1.13, 6.99], [-6.36, -4.48, 8.55], [-4.77, -3.38, 8.59], [-4.77, -2.24, 10.2], [-6.36, -1.11, 10.17], [-6.36, -4.5, 11.77], [-4.77, -3.37, 11.77], [-4.77, -2.25, 13.36], [-6.36, -1.12, 13.36], [-3.18, -4.5, 14.95], [-4.77, -3.37, 14.95], [-4.77, -2.25, 16.54], [-3.18, -1.12, 16.54], [-6.36, -4.5, 18.13], [-4.77, -3.37, 18.13], [-4.77, -2.25, 19.71], [-6.36, -1.13, 19.71], [-6.36, -4.49, 21.27], [-4.77, -3.37, 21.29], [-4.77, -2.24, 22.92], [-6.36, -1.13, 22.9], [-6.36, -4.32, 24.25], [-4.77, -3.41, 24.44], [-1.59, -2.03, 7.22], [-6.36, -1.13, 6.99], [-3.18, -4.48, 8.55], [-1.59, -3.38, 8.59], [-1.59, -2.24, 10.2], [-3.18, -1.11, 10.17], [-3.18, -4.5, 11.77], [-1.59, -3.37, 11.77], [-1.59, -2.25, 13.36], [-3.18, -1.12, 13.36], [-6.36, -4.5, 14.95], [-1.59, -3.37, 14.95], [-1.59, -2.25, 16.54], [-6.36, -1.12, 16.54], [-3.18, -4.5, 18.13], [-1.59, -3.37, 18.13], [-1.59, -2.25, 19.72], [-3.18, -1.12, 19.71], [-3.18, -4.49, 21.31], [-1.59, -3.37, 21.3], [-1.59, -2.24, 22.92], [-3.18, -1.14, 22.9], [-3.17, -4.35, 24.37], [-1.58, -3.39, 24.46], [-4.77, -6.53, 7.22], [-3.18, -5.63, 6.99], [-6.36, -8.98, 8.55], [-4.77, -7.88, 8.59], [-4.77, -6.74, 10.2], [-6.36, -5.61, 10.17], [-3.18, 0.0, 11.77], [-4.77, -7.87, 11.77], [-4.77, -6.74, 13.36], [-6.36, -5.62, 13.36], [0.0, 0.0, 14.95], [-4.77, -7.87, 14.95], [-4.77, -6.74, 16.54], [-3.18, -5.62, 16.54], [-3.18, 0.0, 18.13], [-4.77, -7.87, 18.13], [-4.77, -6.75, 19.72], [-6.36, -5.63, 19.7], [-6.36, -8.99, 21.3], [-4.77, -7.87, 21.3], [-4.77, -6.74, 22.92], [-6.36, -5.64, 22.86], [-6.36, -8.86, 24.35], [-4.78, -7.89, 24.46], [-7.95, -6.53, 7.22], [-6.36, -5.63, 6.99], [-3.18, -8.98, 8.55], [-7.95, -7.88, 8.59], [-7.95, -6.74, 10.2], [-3.18, -5.61, 10.17], [0.0, 0.0, 11.77], [-7.95, -7.87, 11.77], [-7.95, -6.74, 13.36], [-3.18, -5.62, 13.36], [-3.18, 0.0, 14.95], [-7.95, -7.87, 14.95], [-7.95, -6.74, 16.54], [-6.36, -5.62, 16.54], [0.0, 0.0, 18.13], [-7.95, -7.87, 18.13], [-7.95, -6.75, 19.71], [-3.18, -5.62, 19.72], [-3.18, -8.99, 21.29], [-7.95, -7.87, 21.29], [-7.94, -6.74, 22.91], [-3.18, -5.64, 22.92], [-3.17, -8.79, 24.3], [-7.92, -7.88, 24.44], [-5.36, -1.1, 48.95], [-7.46, -8.3, 47.75], [-3.21, -8.29, 46.58], [-5.3, -1.09, 44.01], [-7.41, -8.29, 42.83], [-3.16, -8.29, 41.65], [-5.3, -1.09, 39.08], [-7.41, -8.29, 37.9], [-3.16, -8.29, 36.72], [-5.3, -1.09, 34.15], [-7.41, -8.29, 32.97], [-3.16, -8.29, 31.79], [-5.25, -1.12, 29.26], [-7.36, -8.29, 28.08], [-3.11, -8.33, 26.95], [-2.18, -2.9, 48.95], [-1.1, -1.1, 47.75], [-3.21, -1.1, 46.58], [-2.12, -2.89, 44.01], [-1.05, -1.09, 42.83], [-3.16, -1.1, 41.65], [-2.12, -2.89, 39.08], [-1.05, -1.09, 37.9], [-3.16, -1.1, 36.72], [-2.12, -2.89, 34.15], [-1.05, -1.09, 32.97], [-3.16, -1.1, 31.79], [-2.08, -2.91, 29.28], [-1.01, -1.1, 28.12], [-3.11, -1.08, 26.86], [-8.53, -6.5, 48.95], [-7.46, -4.7, 47.75], [-3.21, -4.7, 46.58], [-8.48, -6.49, 44.01], [-7.41, -4.69, 42.83], [-3.16, -4.69, 41.65], [-8.48, -6.49, 39.08], [-7.41, -4.69, 37.9], [-3.16, -4.69, 36.72], [-8.48, -6.49, 34.15], [-7.41, -4.69, 32.97], [-3.16, -4.69, 31.79], [-8.43, -6.51, 29.27], [-7.36, -4.7, 28.08], [-3.11, -4.73, 26.9], [-5.36, -4.7, 48.95], [-4.28, -2.9, 47.75], [-6.39, -2.9, 46.58], [-5.3, -4.69, 44.01], [-4.23, -2.89, 42.83], [-6.34, -2.89, 41.65], [-5.3, -4.69, 39.08], [-4.23, -2.89, 37.9], [-6.34, -2.89, 36.72], [-5.3, -4.69, 34.15], [-4.23, -2.89, 32.97], [-6.34, -2.89, 31.79], [-5.26, -4.68, 29.24], [-4.2, -2.9, 28.06], [-6.3, -2.87, 26.9], [-5.36, -8.29, 48.95], [-4.28, -6.5, 47.75], [-6.39, -6.5, 46.58], [-5.3, -8.29, 44.01], [-4.23, -6.49, 42.83], [-6.34, -6.49, 41.65], [-5.3, -8.29, 39.08], [-4.23, -6.49, 37.9], [-6.34, -6.49, 36.72], [-5.3, -8.29, 34.15], [-4.23, -6.49, 32.97], [-6.34, -6.49, 31.79], [-5.26, -8.27, 29.28], [-4.2, -6.5, 28.08], [-6.29, -6.47, 26.86]], "largest_force_eV_per_A": 0.038}, "run_times": ["structure search with the learned potential PET-MAD and D3 (171 atoms): 413 s on 16 vCPUs (AMD EPYC).", "r²SCAN+rVV10 potentials and edges of a bulk crystal in our DFT code, 2 runs (2 to 3 atoms): 4 to 6 s each on 16 vCPUs (AMD EPYC).", "HSE06 band edges of a bulk crystal in our DFT code, 2 runs (2 to 3 atoms): 4 to 6 s each on 16 vCPUs (AMD EPYC, Intel Xeon).", "r²SCAN+rVV10 relaxation of a slab in our DFT code, 3 runs (75 to 171 atoms): 53 to 517 s each on 16 vCPUs (AMD EPYC).", "r²SCAN+rVV10 single point of a slab in our DFT code, 3 runs (75 to 171 atoms): 76 to 539 s each on 16 vCPUs (AMD EPYC)."]}